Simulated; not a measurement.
{"formula": "YSc4In15", "space_group": "P4/mmm", "property": "plasma frequency and Fermi velocity", "method": {"name": "r²SCAN", "program": "The DFT code and BoltzTraP2 26.3.1", "known_error": "In our tests on 28 metals, its plasma frequencies missed the measured ones by 13% in the median and were mostly too high, most of all in the magnets Fe and FeSn, at 1.7 and 2.6 times the measured."}, "notes": ["BoltzTraP2 interpolated the bands from 15351 irreducible k-points. The sums over the Fermi surface are at 300 K, without spin–orbit coupling. The plasma frequency is Drude's, unscreened. All electrons are taken to have one mean free path λ, which isn't calculated. Correlations that make electrons heavier are left out."], "structure": {"cell": {"a": 4.523, "c": 22.531}, "sites": [["Y", "1a", 0, 0, 0], ["Sc", "2g", 0, 0, 0.2036], ["Sc", "2g", 0, 0, 0.401], ["In", "1c", 0.5, 0.5, 0], ["In", "2e", 0, 0.5, 0.5], ["In", "2h", 0.5, 0.5, 0.2029], ["In", "2h", 0.5, 0.5, 0.4012], ["In", "4i", 0, 0.5, 0.1048], ["In", "4i", 0, 0.5, 0.3022]], "relaxed_in": "r²SCAN", "starting_structure": "a guess, made by putting other elements into another crystal's structure, and relaxing or resizing it with learned potentials"}, "values": {"plasma_frequency_eV": 5.64, "rms_fermi_velocity_1e5_m_per_s": 7.47, "resistivity_times_mean_free_path_1e-16_ohm_m2": 12.7, "lowest_plasma_frequency_eV": 5.61, "highest_plasma_frequency_eV": 5.71, "resistivity_times_mean_free_path_along_best_axis_1e-16_ohm_m2": 12.6, "resistivity_times_mean_free_path_along_worst_axis_1e-16_ohm_m2": 12.8}, "ground_state": {"method": "r²SCAN", "program": "dft", "energy_above_hull_meV_per_atom": 1, "magnetic_order": "none"}, "notes_on_the_results": {"notes": ["The plasma frequency is 5.61 eV in the ab plane and 5.71 along c, with a root mean square of 5.64. On their own k-mesh, these sums have 0.50 states per eV and atom at the Fermi level.", "The resistivity times λ is 12.8 × 10⁻¹⁶ Ω m² in the ab plane and 12.6 along c, with a harmonic mean of 12.7."]}, "run_times": {"this_property": ["r²SCAN single point with band energies, 31 runs (20 atoms, 98 k-points): from 13 s (bands at 63 k-points) to 7.1 min (bands at 1,279 k-points) on 16 vCPUs, summing to 61 min.", "BoltzTraP2, band interpolation and Boltzmann transport, 6 runs (20 atoms, 11 bands): from 8 s (132 irreducible k-points) to 34 s (2,079 irreducible k-points) on 4 vCPUs, summing to 84 s.", "BoltzTraP2, band interpolation and Boltzmann transport, 2 runs (20 atoms, 11 bands): 2.9 min (5,766 irreducible k-points) and 23 min (15,351 irreducible k-points) on 32 vCPUs (Intel Xeon).", "Together these used 30 vCPU-hours."]}}